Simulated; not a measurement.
{"series": "Single impacts of Ar at 25 eV on Si(100), along the normal, aimed at a point 0.1 Å from the highest atom", "what_changes": "the surface's ending or coverage, and with it the atoms at the aim", "about": "These values are gathered from the members' own records, and the series may have further members that aren't given here. A pair of members is compared in the methods that have both. The methods disagree on it if two put it in opposite orders, each by more than any stated margin, and it's otherwise too close to tell if one is within that margin. Signs are counted likewise. A percentage is null where the mean size is within the margin. Agreement between methods doesn't show that they're right.", "quantities": [{"quantity": "the share of its energy that the projectile takes away, in %", "methods_and_checks": ["Each value is from one trajectory of a neutral atom into a slab at rest, by Born–Oppenheimer dynamics in VASP in the functional that is named. It hasn't been checked against measurements. The periodic cells are small, which can change what leaves and the damage. Such cells were tested against much larger ones with Ar, on a learned potential. Where either cell lost an atom off its top, both lost as many in about 70%. The counts of broken bonds differed by 28% of their mean. Bonds are judged by distance."], "members": [{"member": "Si(100)-(2×1), with one Br on each dimer atom", "note": "In r²SCAN: The Ar is reflected, and keeps 4.60 eV (18.4% of its energy). Nothing else leaves within 474 fs. No bond is left broken or new.", "r²SCAN": 18.4}, {"member": "Si(100)-(2×1), with one Cl on each dimer atom", "note": "In r²SCAN: The Ar is reflected, and keeps 0.46 eV (1.8% of its energy). Nothing else leaves within 548 fs. No bond is left broken or new.", "r²SCAN": 1.8}, {"member": "Si(100)-(2×1), with one F on each dimer atom", "note": "In r²SCAN: The Ar is reflected, and keeps 1.18 eV (4.7% of its energy). Nothing else leaves within 510 fs. Once relaxed, atoms of the slab that have moved by over 1 Å: 1 F (it began 1.5 Å above the host's top). The furthest move is 7.52 Å. Bonds between its remaining atoms that are broken: 1 Si–F and 1 Si–Si. New ones: 2 Si–F (1.76 to 1.77 Å). Its own record lists a doubt.", "r²SCAN": 4.7}, {"member": "bare Si(100), with buckled dimers (p(2×2)), after adding 10.2 Cl per nm²", "note": "In r²SCAN: The Ar is reflected, and keeps 0.10 eV (0.4% of its energy). Nothing else leaves within 505 fs. Once relaxed, atoms of the slab that have moved by over 1 Å: 3 Si and 2 Cl (the deepest began 4.3 Å beneath the host's top). The furthest move is 4.39 Å. Bonds between its remaining atoms that are broken: 1 Si–Si and 1 Si–Cl. New ones: 1 Si–Si and 1 Si–Cl (2.05 to 2.49 Å). Its own record lists a doubt.", "r²SCAN": 0.4}, {"member": "bare Si(100), with buckled dimers (p(2×2)), after adding 13.5 F per nm²", "note": "In r²SCAN: The Ar is reflected, and keeps 0.84 eV (3.4% of its energy). Nothing else leaves within 530 fs. The impact reaches the slab's back, so the slab wasn't relaxed. Its own record lists a doubt.", "r²SCAN": 3.4}]}, {"quantity": "the projectile's greatest depth beneath the top layer of Si atoms, in Å", "methods_and_checks": ["Each value is from one trajectory of a neutral atom into a slab at rest, by Born–Oppenheimer dynamics in VASP in the functional that is named. It hasn't been checked against measurements. That layer's height is the one above which the slab at rest has about one such atom per 30 Å²."], "members": [{"member": "Si(100)-(2×1), with one Br on each dimer atom", "note": "Its highest Si, which is bonded to 3 Si and 1 Br, lies 0.0 Å above that layer, and its highest atom of any kind 2.1 Å.", "r²SCAN": -3.47}, {"member": "Si(100)-(2×1), with one Cl on each dimer atom", "note": "Its highest Si, which is bonded to 3 Si and 1 Cl, lies 0.0 Å above that layer, and its highest atom of any kind 1.9 Å.", "r²SCAN": -3.09}, {"member": "Si(100)-(2×1), with one F on each dimer atom", "note": "Its highest Si, which is bonded to 3 Si and 1 F, lies 0.0 Å above that layer, and its highest atom of any kind 1.5 Å. Its own record lists a doubt.", "r²SCAN": -1.36}, {"member": "bare Si(100), with buckled dimers (p(2×2)), after adding 10.2 Cl per nm²", "note": "Its highest Si, which is bonded to 1 Si and 3 Cl, lies 2.8 Å above that layer, and its highest atom of any kind 3.8 Å. Its own record lists a doubt.", "r²SCAN": -4.93}, {"member": "bare Si(100), with buckled dimers (p(2×2)), after adding 13.5 F per nm²", "note": "Its highest Si, which is bonded to 2 Si and 2 F, lies 0.2 Å above that layer, and its highest atom of any kind 1.2 Å. Its own record lists a doubt.", "r²SCAN": -0.55}]}, {"quantity": "the greatest kinetic energy of any of the slab's atoms, in eV", "methods_and_checks": ["Each value is from one trajectory of a neutral atom into a slab at rest, by Born–Oppenheimer dynamics in VASP in the functional that is named. It hasn't been checked against measurements."], "members": [{"member": "Si(100)-(2×1), with one Br on each dimer atom", "r²SCAN": 15.0}, {"member": "Si(100)-(2×1), with one Cl on each dimer atom", "r²SCAN": 12.1}, {"member": "Si(100)-(2×1), with one F on each dimer atom", "note": "Its own record lists a doubt.", "r²SCAN": 11.11}, {"member": "bare Si(100), with buckled dimers (p(2×2)), after adding 10.2 Cl per nm²", "note": "Its own record lists a doubt.", "r²SCAN": 21.06}, {"member": "bare Si(100), with buckled dimers (p(2×2)), after adding 13.5 F per nm²", "note": "Its own record lists a doubt.", "r²SCAN": 17.64}]}, {"quantity": "the potential energy at the step with the greatest force on the projectile, in eV", "methods_and_checks": ["Single points in VASP on structures from one r²SCAN trajectory for each member, counted from the slab at rest and the projectile far away. All the methods share those structures, and what an impact leaves is partly chance, so their agreement doesn't make a jump between members a trend. No such energy has been checked against a measurement."], "members": [{"member": "Si(100)-(2×1), with one Br on each dimer atom", "r²SCAN": 17.85, "r²SCAN+rVV10": 17.74, "PBEsol": 16.98, "RPBE": 17.96}, {"member": "Si(100)-(2×1), with one Cl on each dimer atom", "r²SCAN": 13.82, "r²SCAN+rVV10": 13.72, "PBEsol": 13.04, "RPBE": 13.88}, {"member": "Si(100)-(2×1), with one F on each dimer atom", "note": "Its own record lists a doubt.", "r²SCAN": 11.56, "r²SCAN+rVV10": 11.47, "PBEsol": 11.1, "RPBE": 11.9}, {"member": "bare Si(100), with buckled dimers (p(2×2)), after adding 10.2 Cl per nm²", "note": "Its own record lists a doubt.", "r²SCAN": 12.6, "r²SCAN+rVV10": 12.49, "PBEsol": 11.79, "RPBE": 12.65}, {"member": "bare Si(100), with buckled dimers (p(2×2)), after adding 13.5 F per nm²", "note": "Its own record lists a doubt.", "r²SCAN": 9.55, "r²SCAN+rVV10": 9.45, "PBEsol": 9.06, "RPBE": 9.82}], "agreement": {"margin": 0.2, "all methods": {"on_each_member's_sign": {"agree": 5, "disagree": 0}, "on_each_pair's_order": {"agree": 10, "disagree": 0}}, "r²SCAN+rVV10 against r²SCAN": {"on_each_member's_sign": {"agree": 5, "disagree": 0}, "on_each_pair's_order": {"agree": 10, "disagree": 0}, "mean_difference": -0.102, "mean_absolute_difference_as_percent_of_the_mean_size": 0.8, "mean_absolute_difference_in_changes_between_members_as_percent_of_their_mean_size": 0.3}, "PBEsol against r²SCAN": {"on_each_member's_sign": {"agree": 5, "disagree": 0}, "on_each_pair's_order": {"agree": 10, "disagree": 0}, "mean_difference": -0.682, "mean_absolute_difference_as_percent_of_the_mean_size": 5.2, "mean_absolute_difference_in_changes_between_members_as_percent_of_their_mean_size": 6.0}, "RPBE against r²SCAN": {"on_each_member's_sign": {"agree": 5, "disagree": 0}, "on_each_pair's_order": {"agree": 10, "disagree": 0}, "mean_difference": 0.166, "mean_absolute_difference_as_percent_of_the_mean_size": 1.3, "mean_absolute_difference_in_changes_between_members_as_percent_of_their_mean_size": 4.2}}}, {"quantity": "the lasting energy of the relaxed slab and of all that left it, in eV", "methods_and_checks": ["Single points in VASP on structures from one r²SCAN trajectory for each member, counted from the slab at rest and the projectile far away. All the methods share those structures, and what an impact leaves is partly chance, so their agreement doesn't make a jump between members a trend. No such energy has been checked against a measurement. The periodic cells are small, which can change what leaves and the damage. Such cells were tested against much larger ones with Ar, on a learned potential. Where either cell lost an atom off its top, both lost as many in about 70%. The counts of broken bonds differed by 28% of their mean. Bonds are judged by distance."], "members": [{"member": "Si(100)-(2×1), with one Br on each dimer atom", "note": "No bond is left broken or new."}, {"member": "Si(100)-(2×1), with one Cl on each dimer atom", "note": "No bond is left broken or new."}, {"member": "Si(100)-(2×1), with one F on each dimer atom", "note": "One k-point couples the damage to its periodic images, so each method's value includes +0.17 eV, by which a shifted 2×2 mesh changes r²SCAN's on the same structures. Its own record lists a doubt.", "r²SCAN": 3.28, "r²SCAN+rVV10": 3.24, "PBEsol": 2.94, "RPBE": 3.18}, {"member": "bare Si(100), with buckled dimers (p(2×2)), after adding 10.2 Cl per nm²", "note": "One k-point couples the damage to its periodic images, so each method's value includes +0.16 eV, by which a shifted 2×2 mesh changes r²SCAN's on the same structures. Its own record lists a doubt.", "r²SCAN": 3.94, "r²SCAN+rVV10": 3.85, "PBEsol": 3.36, "RPBE": 3.89}, {"member": "bare Si(100), with buckled dimers (p(2×2)), after adding 13.5 F per nm²", "note": "The impact reaches the slab's back, so the slab wasn't relaxed. Its own record lists a doubt."}], "agreement": {"margin": 0.3, "all methods": {"on_each_member's_sign": {"agree": 2, "disagree": 0}, "on_each_pair's_order": {"agree": 1, "disagree": 0}}, "r²SCAN+rVV10 against r²SCAN": {"on_each_member's_sign": {"agree": 2, "disagree": 0}, "on_each_pair's_order": {"agree": 1, "disagree": 0}, "mean_difference": -0.065, "mean_absolute_difference_as_percent_of_the_mean_size": 1.8, "mean_absolute_difference_in_changes_between_members_as_percent_of_their_mean_size": 7.6}, "PBEsol against r²SCAN": {"on_each_member's_sign": {"agree": 2, "disagree": 0}, "on_each_pair's_order": {"agree": 1, "disagree": 0}, "mean_difference": -0.46, "mean_absolute_difference_as_percent_of_the_mean_size": 12.7, "mean_absolute_difference_in_changes_between_members_as_percent_of_their_mean_size": 36.4}, "RPBE against r²SCAN": {"on_each_member's_sign": {"agree": 2, "disagree": 0}, "on_each_pair's_order": {"agree": 1, "disagree": 0}, "mean_difference": -0.075, "mean_absolute_difference_as_percent_of_the_mean_size": 2.1, "mean_absolute_difference_in_changes_between_members_as_percent_of_their_mean_size": 7.6}}}]}